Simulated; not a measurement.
{"formula": "K2PbRh2O6", "space_group": "C2/m", "property": "effective masses", "method": {"name": "r²SCAN without spin–orbit coupling or phonons, as the bare bands' conductivity masses, averaged over each edge's carriers at 300 K", "program": "The DFT code and BoltzTraP2 26.3.1"}, "notes": ["A carrier's mass is the harmonic mean over directions.", "The distance to the next band is the least at one k-point, among the states within 0.1 eV of the edge.", "Spin–orbit coupling on its heavy atoms can change the masses markedly.", "Coordinates of k are in the reciprocal axes of the conventional cell.", "The remaining notes are on the crystal's structure and ground state.", "In our tests on compounds of Rh, Ir, Pd, Pt or Au with oxygen or a halogen, the gap in r²SCAN was typically 30 to 50% narrower than HSE06's, which may itself be too wide."], "caution": "Some of these results are doubtful; see the notes after them.", "structure": {"cell": {"a": 5.504, "b": 9.68, "c": 6.372, "beta": 107.77}, "sites": [["K", "4g", 0, 0.1678, 0], ["Pb", "2c", 0, 0, 0.5], ["Rh", "4h", 0, 0.3337, 0.5], ["O", "4i", 0.2964, 0, 0.3275], ["O", "8j", 0.235, 0.1791, 0.67]], "relaxed_in": "r²SCAN", "starting_structure": "a guess, made by putting other elements into another crystal's structure, and relaxing or resizing it with learned potentials"}, "values": {"electron_mass_mₑ": 0.89, "electron_masses_by_direction_mₑ": {"at 3° from a": 0.82, "along b": 0.88, "at 3° from the normal to the ab plane": 0.99}, "electron_density_of_states_mass_mₑ": 0.85, "effective_density_of_conduction_states_at_300_K_per_cm3": 2e+19, "conduction_bottom_at": "Γ", "distance_to_the_next_conduction_band_eV": 0.98, "hole_mass_mₑ": 4.5, "hole_masses_by_direction_mₑ": {"at 2° from a": 2.5, "along b": 4.5, "at 2° from the normal to the ab plane": 25}, "hole_density_of_states_mass_mₑ": 8.2, "effective_density_of_valence_states_at_300_K_per_cm3": 5.8e+20, "valence_top_at": "zone-boundary point k = (0, 1, 0)", "distance_to_the_next_valence_band_eV": 0.0}, "ground_state": {"method": "r²SCAN", "program": "dft", "energy_above_hull_meV_per_atom": 0, "magnetic_order": "none"}, "notes_on_the_results": {"notes": ["The gap of these bands, 1.39 eV, is well under HSE06's with spin–orbit coupling, 2.35, but HSE06 can overstate the gaps of such compounds, so either may be the nearer."], "on_the_method": {"known_error": "We have no test on bands as narrow as its holes', whose masses depend strongly on the functional, and whose real carriers often hop as small polarons."}}, "run_times": {"this_property": ["r²SCAN single point with band energies (11 atoms, 4×4×4 k-mesh, bands at 110 k-points): 16 s on 4 vCPUs (Intel Xeon).", "r²SCAN single point with band energies, 4 runs (11 atoms, 4×4×4 k-mesh): from 6 s (bands at 320 k-points) to 9 s (bands at 300 k-points) on 16 vCPUs (AMD EPYC), summing to 30 s.", "BoltzTraP2, band interpolation and Boltzmann transport (11 atoms, 5 bands, 634 irreducible k-points): 8 s on 4 vCPUs (AMD EPYC).", "Together these used 9.6 vCPU-minutes."]}}